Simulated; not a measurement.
{"formula": "Ge(SO4)2·2H2O", "space_group": "P2_1/c", "property": "orbital make-up of the electronic states", "method": {"name": "r²SCAN+rVV10, with Löwdin's projections of the states", "program": "our DFT code", "known_error": "In our tests on 61 crystals, our DFT code and VASP agreed within 0.05 eV on a centre and 1 point on a share nine times in ten, but another choice of orbitals often changes a share by 10 to 60% of itself, and typically moves a centre by 0.1 eV, or by 0.3 for an early metal's d and 0.7 for a metal's p."}, "notes": ["Our DFT code projects the states on free atoms' orbitals, made orthogonal by Löwdin's method, and our own script averages over energy, so counts and shares are approximate.", "A shell's centre is the mean energy of the middle 80% of its filled states, over all its element's atoms, and its marks are the means around their 10% and 90% points. Its count includes its share of the bonds, so a formally empty shell has one too.", "What a shell has below the lowest energy that is counted, as in the 2s bands of N, O and F, is left out, so its count can be short.", "Energies are from the valence-band top, and states are counted down to −12 eV, or −17 for Ge 4s. A shell may have gaps between its marks, so its centre is a mean and needn't be a level. Weight in a distant band can pull a mark far out, and the centre too.", "The shares of the highest filled and the lowest empty state are means over any states that are degenerate with them. Those within 0.3 eV can differ, since a flatter band nearby can outweigh that state.", "The rest of the states lies in shells that aren't named, such as most elements' outer s, or in no orbital, as between the atoms.", "The remaining notes are on the crystal's structure and ground state.", "The gap in r²SCAN+rVV10 is typically 20 to 30% too narrow, by our tests."], "values": {"filled_shells": {"Ge 4s": {"electrons_per_atom": 0.6, "centre_eV": -10.1, "lower_mark_eV": -11.4, "upper_mark_eV": -4.8}, "Ge 4p": {"electrons_per_atom": 1.1, "centre_eV": -7.03, "lower_mark_eV": -10.0, "upper_mark_eV": -3.2}, "H 1s": {"electrons_per_atom": 0.4, "centre_eV": -7.52, "lower_mark_eV": -8.8, "upper_mark_eV": -5.1}, "S 3p": {"electrons_per_atom": 1.3, "centre_eV": -6.12, "lower_mark_eV": -8.9, "upper_mark_eV": -3.1}, "O 2p": {"electrons_per_atom": 4.9, "centre_eV": -3.21, "lower_mark_eV": -7.9, "upper_mark_eV": -0.4}}, "shares_within_0.3_eV_of_the_valence_band_top_percent": {"O 2p": 98, "the rest": 1}, "shares_within_0.3_eV_of_the_conduction_band_bottom_percent": {"Ge 4s": 40, "O 2p": 22, "H 1s": 6, "S 3p": 3, "the rest": 28}, "shares_of_the_highest_filled_state_percent": {"O 2p": 99, "the rest": 1}, "shares_of_the_lowest_empty_state_percent": {"Ge 4s": 38, "O 2p": 20, "H 1s": 8, "S 3p": 3, "the rest": 31}}, "structure": {"cell": {"a": 6.815, "b": 5.389, "c": 9.255, "beta": 107.67}, "sites": [["Ge", "2a", 0, 0, 0], ["H", "4e", 0.2433, 0.162, 0.4644], ["H", "4e", 0.3673, 0.1426, 0.0943], ["S", "4e", 0.2466, 0.7323, 0.2951], ["O", "4e", 0.0553, 0.646, 0.3317], ["O", "4e", 0.1668, 0.7424, 0.6221], ["O", "4e", 0.2279, 0.214, 0.0412], ["O", "4e", 0.3169, 0.5309, 0.8639], ["O", "4e", 0.4023, 0.5409, 0.3289]], "relaxed_in": "r²SCAN+rVV10", "starting_structure": "a guess, made by putting other elements into another crystal's structure, and relaxing or resizing it with learned potentials"}, "ground_state": {"method": "r²SCAN+rVV10", "program": "our DFT code", "energy_above_hull_meV_per_atom": 0, "magnetic_order": "none"}, "run_times": {"this_property": ["Our DFT code, r²SCAN+rVV10 single point with density of states (34 atoms, 60 k-points, 693-point k-mesh for the density of states): 48 s on 16 vCPUs (Intel Xeon)."]}}